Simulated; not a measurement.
{"reaction": "RuO4 + CH3OH → RuO2(OHCH2O)(OH)", "what": "[3+2] addition in the gas: the H–CH2OH bond of CH3OH splits between two oxo ligands, which reduces the Ru.", "about": "One reaction of two uncharged molecules in the gas. The first is a precursor for atomic layer or chemical vapour deposition, a fragment of one or the product of its earlier exchanges, and the other a co-reactant, etchant, by-product or radical that it may meet. Such reactions run where doses overlap, and are only analogues of those on a surface. The reaction was listed by rule, so the same pair may react faster in another way, and its molecules may never have been made. Each is taken as a monomer, though some, such as BH3 and many of Al's, dimerise. Formulas show which atoms are joined, and no multiple bonds.", "method": {"program": "PySCF 2.15.1, in Gaussian basis sets with density fitting. Elements beyond Kr have scalar-relativistic core potentials, and lighter ones no relativity.", "search": "The learned potential OrbMol-v2 searched each molecule's shapes, conformers and spins. It sought the path from random guesses with the bonds half made, and by drawing the free molecules together, and followed each saddle down on both sides. Isomers of one complex are taken to interconvert freely.", "structures": "The lowest few forms of each molecule and the lowest path's saddles were relaxed in ωB97X-D3(BJ), in def2-TZVP with def2-SVP on C and H. So were that path's intermediates, and the reactants' complex and the deepest one where the potential binds them by over 34 kJ/mol, in one whole spin. That functional also gave the harmonic vibrations (by finite differences), the dipoles, the Mayer bond orders and the Hirshfeld charges, whose free atoms are spherical, spin-restricted Hartree–Fock ones.", "energies": "Single points on those structures in def2-TZVPD, with no counterpoise correction. ωB97M-V is the main method, and each molecule has the spin that is lowest in it. Open shells are unrestricted, and so is a singlet saddle, pair's complex or molecule with a partly filled d shell, where ωB97X-D3(BJ) finds that lower. Those states were tested for stability only in that functional, from which the others start. The d⁰ molecules of Cr, Ru and Os were tested too, unless a doubt says otherwise, but are taken as open shells only where all four functionals prefer that by 8 kJ/mol or more, since exact exchange favours it. Other singlet molecules are restricted and untested. r²SCAN has no exact exchange, and usually puts barriers too low. Spin–orbit coupling is left out, but for the levels of free O, OH and halogen atoms, which are from separate first-order PBE0 runs in our DFT code.", "CCSD(T)": "On restricted Hartree–Fock orbitals with a frozen core, in def2-TZVPP, plus MP2's change on going to def2-QZVPP. It isn't extrapolated to a complete basis. Transition metals' outer s and p shells, and the d shells of Ga to Br and In to I, are correlated in these valence bases with no counterpoise correction, which overbinds their saddles and complexes (by up to 26 kJ/mol, or 39%, in a few tests in MP2).", "thermal_terms": "Ideal gases at 1 bar, of rigid rotors with unscaled harmonic vibrations, each in one conformer. The entropy of modes under about 100 cm⁻¹ is damped by Grimme's formula. All the methods share these terms.", "rates": "Transition-state theory from the free reactants over each saddle, with Eckart's tunnelling. That is in series with their meeting, as hard spheres 5 Å across, and with the products' parting, by detailed balance with such a meeting (or for a single product, with its falling apart at kT/h). They're forward rates, in the limit of high pressure, with any complex in a steady state. An error of 10 kJ/mol changes one eightfold at 300 °C. The shared entropies' error can be tenfold too, and isn't in the spread."}, "known_errors": ["Against measurements on small molecules, ωB97M-V missed three of our five marks. Its reaction enthalpies are off by 7 kJ/mol on average (8%) in 27 cases with no transition metal, which passed, and by 20 (24%) in 14 with one, which missed. Its 16 rates of abstraction are off threefold on average, which passed. Its 12 other rates are off twentyfold, and their changes between like cases by 106%, which missed. The worst are its only two of transition metals: Ti(NMe2)4 with NH3 is ten million times too slow, for no known reason, and Fe(CO)4 with H2, which changes spin, 20,000 times too fast. Its 20 activation energies are off by 7 kJ/mol (42%), which missed. In that order CCSD(T), which lacks that Ti case, is off by 6%, 16%, elevenfold, eightfold and 21%. Four more cases have no calculated rate. Nearly all the rates are of silanes and germanes, and none is of Mo, W, Ru, Rh or Ir, nor of an exchange between centres, a silylation, an addition to an oxo or a transfer of O.", "In 47 random cases with a rate, most of them small, a separate search from other random starts gave one over ten times higher in 1 (2%), by 300,000 times, and over ten times lower in 2.", "DFT refines only the potential's lowest saddle for a stage, unless that fails. "], "molecules": {"RuO4": {"spin": "singlet", "charges_e": ["Ru +1.07"], "dipole_D": 0.0, "symmetry_number": 12}, "CH3OH": {"spin": "singlet", "reacting_bonds": ["H–C 1.10 Å, order 0.99"], "dipole_D": 1.78, "symmetry_number": 1}, "RuO2(OHCH2O)(OH)": {"spin": "singlet", "reacting_bonds": ["H–O 0.97 Å, order 0.94", "C–O 1.42 Å, order 0.90"], "charges_e": ["Ru +0.88", "C +0.06"], "dipole_D": 3.12, "symmetry_number": 1}}, "the_parted_bond_in_the_product": "H–C 3.59 Å, order 0.00", "reaction_enthalpy_at_298_K_kJ_mol": {"ωB97M-V": -256.8, "PW6B95-D3(BJ)": -214.1, "PBE0-D3(BJ)": -206.5, "r²SCAN-D4": -133.3, "CCSD(T)": -167.6, "range": "123.5 kJ/mol, 63% of their mean size", "signs": "agree"}, "of_which_zero_point_kJ_mol": 10.8, "reaction_entropy_at_298_K_J_mol_K": -139.1, "ωB97M-V_reaction_free_energy_at_1_bar_kJ_mol": {"100 °C": -204.4, "200 °C": -190.0, "300 °C": -175.8, "400 °C": -161.7}, "paths": [{"whole_spin": "singlet", "tries": 240, "path": "The lowest found. A lower one may exist.", "stages": [{"saddle_between": "the reactants' complex and the product, by descents in DFT", "imaginary_mode_cm-1": "1224i", "enthalpy_over_the_free_reactants_at_298_K_kJ_mol": {"ωB97M-V": 71.1, "PW6B95-D3(BJ)": 61.4, "PBE0-D3(BJ)": 53.9, "r²SCAN-D4": 43.3, "range": "27.8 kJ/mol, 48% of their mean size", "signs": "agree"}, "of_which_zero_point_kJ_mol": -12.4, "entropy_at_298_K_J_mol_K": -127.5, "parting": ["H–C 1.26 Å, order 0.67"], "forming": ["H–O 1.31 Å, order 0.35", "C–O 2.91 Å, order 0.04"], "charge_on_the_first_reactants_atoms_e": -0.23, "spin_on_them": -0.47, "structure_Å": "Ru 0.00 0.00 0.00; O 0.62 0.05 1.54; O -1.62 0.70 -0.02; O 0.74 1.19 -0.96; O 0.00 -1.45 -0.81; C -1.61 2.84 -1.44; H -1.32 2.50 -2.45; H -0.89 3.53 -0.98; H -1.55 1.80 -0.73; O -2.89 3.33 -1.33; H -3.49 2.81 -1.88"}]}], "rates": {"°C": [100, 200, 300, 400], "log10_rate_constant_cm3_per_molecule_and_s": {"ωB97M-V": [-22.6, -20.6, -19.2, -18.2], "PW6B95-D3(BJ)": [-21.3, -19.5, -18.3, -17.4], "PBE0-D3(BJ)": [-20.2, -18.7, -17.6, -16.8], "r²SCAN-D4": [-18.8, -17.5, -16.7, -16.0], "range": [3.8, 3.1, 2.5, 2.2]}, "ωB97M-V_log10_chance_per_collision": [-13.3, -11.3, -9.9, -8.9], "ωB97M-V_limited_at_300_°C_by": "a saddle", "ωB97M-V_tunnelling_factor_at_the_highest_saddle": [3.0, 1.9, 1.5, 1.4]}, "doubts": ["A single product has to lose its energy in collisions, so at a reactor's low pressure the rate can be far lower, or the product may fall apart in another way.", "Some of these results are doubtful; see the notes after them."], "notes_on_the_results": {"doubts": ["The singlet saddle mixes spins (⟨S²⟩ is 0.62 in ωB97M-V, for 0), so one determinant describes it poorly, and nothing was projected out."]}, "run_times": ["search over shapes, conformers and spins, with the learned potential OrbMol-v2, 3 runs (5 to 11 atoms): 12 to 87 s each on 4 vCPUs (AMD EPYC, Intel Xeon).", "ωB97X-D3(BJ) relaxations and vibrations, and single points in four functionals, in PySCF, 3 runs (5 to 11 atoms): 175 to 1,691 s each on 8 vCPUs (AMD EPYC, Intel Xeon).", "ωB97X-D3(BJ) relaxations and vibrations, and single points in four functionals, in PySCF (6 atoms): 31 s on 4 vCPUs (AMD EPYC).", "search for a reaction's path, with the learned potential OrbMol-v2, 2 runs (11 atoms): 378 to 422 s each on 16 vCPUs (AMD EPYC).", "ωB97X-D3(BJ) saddle search and vibrations, and single points in four functionals, in PySCF (11 atoms): 2,400 s on 8 vCPUs (AMD EPYC).", "CCSD(T) in a triple-zeta basis, and MP2 in that and a quadruple-zeta one, in PySCF (5 atoms): 329 s on 8 vCPUs (AMD EPYC).", "CCSD(T) in a triple-zeta basis, and MP2 in that and a quadruple-zeta one, in PySCF (6 atoms): 21 s on 4 vCPUs (AMD EPYC).", "CCSD(T) in a triple-zeta basis, and MP2 in that and a quadruple-zeta one, in PySCF (11 atoms): 2,707 s on 16 vCPUs (AMD EPYC)."]}